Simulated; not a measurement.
{"step": "C2H5* → CH3* + CH2*", "face": "hexagonal MoSi₂(10-11)", "method": "r²SCAN+rVV10 single points in two plane-wave PAW programs, our DFT code and VASP 6.6.1 (at 600 eV, mostly on its GW or hard potentials, with real-space projectors and from a rough start in RPBE), on a saddle and the minima on its two sides, as rev-vdW-DF2 made them from a learned potential's path. They share the slab of 60 atoms, the k-mesh and the smearing. Both values are without spin, so that they can be compared. rev-vdW-DF2 found no moment at the saddle, though r²SCAN may have a lower, magnetic state. The minima needn't be the lowest states of the reactants and products, and a star marks what is adsorbed. This tests the programs, and says nothing of the functional's own error.", "bonded": {"before": "C to 1 Si", "top": "C to 2 Si; C to 1 Si", "after": "C to 2 Si; C to 1 Si"}, "top_above_the_minimum_before_it_eV": {"our DFT code": 2.181, "VASP": 2.185, "difference": "0.004 eV, 0.2% of their mean size"}, "top_above_the_minimum_after_it_eV": {"our DFT code": 1.473, "VASP": 1.478, "difference": "0.005 eV, 0.3% of their mean size"}, "run_times": ["r²SCAN+rVV10 single point on a slab in our DFT code, with a search for lower electronic states, 3 runs (67 atoms): 67 to 180 s each on 16 vCPUs (AMD EPYC, Intel Xeon)."]}